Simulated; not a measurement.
{"formula": "CaGa2As2", "space_group": "P6_3/mmc", "property": "Seebeck coefficient against doping and temperature", "of": {"carriers": "holes"}, "method": {"name": "Boltzmann equation at a constant relaxation time, on HSE06's bands with spin–orbit coupling, as our own script fitted them to its levels and r²SCAN's", "program": "The DFT code and BoltzTraP2 26.3.1", "known_error": "In our tests on 16 doped crystals with gaps under 1 eV in r²SCAN, it missed 66 measured coefficients by 20 μV/K in the median, and nine in ten by under 70. Our checks add no k-points between the lines that a note describes, so a value can occasionally be off by several times what they show, above all where many bands cross near an edge, as in a supercell."}, "notes": ["The undoped values hang on the gap, and the coefficient above all on the assumption that electrons and holes have the same relaxation time. At 300 K they hold only for a perfect crystal, since a real one's defects can outnumber so few carriers.", "Each mass is that of one parabolic band with as many holes and the same conductivity or Seebeck coefficient. Those are of the holes alone, and count the undoped crystal's own among them.", "The values without an axis are for grains of all orientations side by side.", "While one sign of carrier conducts, the coefficient depends on how the relaxation time changes with energy, and not on its length. The second set of values has scattering in proportion to the density of states, which in doped crystals missed measurements by more, nearly always falling short, and sometimes had the wrong sign.", "The highest power factor is sought among the dopings of 10¹⁷ to 10²¹ per cm³ that give the coefficient the carriers' own sign, and leave the Fermi level within 0.5 eV of the gap.", "Doping only moves the Fermi level in the static crystal's bands, which is crude at 10²¹ per cm³. Phonon drag and polarons are left out, and whether the crystal can be so doped or so heated isn't calculated."], "caution": "The crystal's structure or ground state is in some doubt; see the notes after the results.", "values": {"net_doping_per_cm3": [1e+18, 1e+19, 1e+20, 1e+21], "seebeck_coefficient_microvolt_per_K": {"300 K": [275, 110, 34, null], "600 K": [355, 189, 67, null], "900 K": [138, 232, 98, null]}, "seebeck_coefficient_with_scattering_by_density_of_states_microvolt_per_K": {"300 K": [null, null, 11, null], "600 K": [302, 126, 24, null], "900 K": [254, 172, 42, null]}, "seebeck_coefficient_by_axis_microvolt_per_K": {"a": {"300 K": [284, 120, 40, null], "600 K": [348, 203, 78, null], "900 K": [-53, 234, 112, null]}, "c": {"300 K": [null, 107, 31, null], "600 K": [358, 183, 62, null], "900 K": [258, 231, 91, null]}}, "conductivity_over_relaxation_time_1e18_per_ohm_m_s": {"300 K": [null, 1.8, 11, null], "600 K": [0.18, 1.6, 11, null], "900 K": [0.39, 1.4, 11, null]}, "conductivity_over_relaxation_time_by_axis_1e18_per_ohm_m_s": {"a": {"300 K": [0.074, 0.69, 5.6, null], "600 K": [0.071, 0.65, 5.5, null], "900 K": [0.23, 0.64, 5.4, null]}, "c": {"300 K": [null, 4.0, 23, null], "600 K": [0.39, 3.4, 22, null], "900 K": [0.72, 3.0, 21, null]}}, "undoped_seebeck_coefficient_microvolt_per_K": {"300 K": null, "600 K": 77, "900 K": 28}, "undoped_seebeck_coefficient_with_scattering_by_density_of_states_microvolt_per_K": {"300 K": null, "600 K": 336, "900 K": 241}, "undoped_seebeck_coefficient_by_axis_microvolt_per_K": {"a": {"300 K": -270, "600 K": -194, "900 K": -194}, "c": {"300 K": null, "600 K": 265, "900 K": 204}}, "undoped_conductivity_over_relaxation_time_1e18_per_ohm_m_s": {"300 K": 0.00017, "600 K": 0.042, "900 K": 0.35}, "undoped_conductivity_over_relaxation_time_by_axis_1e18_per_ohm_m_s": {"a": {"300 K": 9.7e-05, "600 K": 0.026, "900 K": 0.23}, "c": {"300 K": null, "600 K": 0.074, "900 K": 0.58}}, "undoped_carriers_of_each_sign_per_cm3": {"300 K": 510000000000000.0, "600 K": 1.5e+17, "900 K": 1.5e+18}, "fermi_level_below_the_valence_band_top_eV": {"300 K": [-0.01, 0.08, 0.31, null], "600 K": [-0.09, 0.04, 0.3, null], "900 K": [-0.14, -0.01, 0.28, null]}, "conductivity_mass_in_electron_masses": {"300 K": [null, 0.16, 0.25, null], "600 K": [0.17, 0.18, 0.25, null], "900 K": [0.19, 0.2, 0.26, null]}, "seebeck_mass_in_electron_masses": {"300 K": [null, 0.19, 0.24, null], "600 K": [0.19, 0.2, 0.25, null], "900 K": [0.21, 0.22, 0.25, null]}, "highest_power_factor_over_relaxation_time_1e10_W_per_m_K2_s": {"300 K": null, "600 K": 6.0, "900 K": 11}, "doping_at_that_power_factor_per_cm3": {"300 K": null, "600 K": 2e+19, "900 K": 5e+19}, "seebeck_coefficient_at_that_power_factor_microvolt_per_K": {"300 K": null, "600 K": 138, "900 K": 132}, "gap_of_these_bands_eV": 0.47}, "structure": {"cell": {"a": 3.975, "c": 16.729}, "sites": [["Ca", "2a", 0, 0, 0], ["Ga", "4f", "1/3", "2/3", 0.1769], ["As", "4f", "1/3", "2/3", 0.6153]], "relaxed_in": "r²SCAN", "starting_structure": "a guess, made by putting other elements into another crystal's structure, and relaxing or resizing it with learned potentials"}, "ground_state": {"method": "r²SCAN", "program": "dft", "energy_above_hull_meV_per_atom": 0, "magnetic_order": "none"}, "notes_on_the_results": {"notes": ["The bands are r²SCAN's, corrected by a fit to HSE06's own levels at 35 k-points. Near the edges the fit misses a point that is left out of it by about 4 meV, on average.", "The bands have a gap of 0.47 eV, against a gap of 0.25 eV in r²SCAN with spin–orbit coupling. HSE06 was made self-consistent on a thin k-mesh, which can widen a narrow gap by about 0.05 eV.", "The sums count the calculated bands' states within 1.2 eV of the band edges, with BoltzTraP2's limit on the Fermi function's argument (fd._FD_XMAX) set to 60. For the second set, our script finds the mean squared velocity at each energy in bins of 0.005 meV, on up to eight randomly shifted k-meshes.", "BoltzTraP2 interpolated the bands from 279 k-points that symmetry leaves distinct, and misses further points near the edges by about 1 meV. The crystal's lattice planes lie up to 16.7 Å apart, so each k-point near a band edge was put on a line of 12 across the zone, at right angles to those planes. As a check, the sums were repeated with lines of half as many, and with a Fourier series that is smoother from one line to the next, each time with other random shifts. That changes the given tables of Seebeck coefficients and conductivities by 5% or less, with a coefficient's size taken as at least 86 μV/K and at most 500. Any that it changes by over 5%, or doesn't give, is null, as is an axis's coefficient wherever its conductivity is. So is any mass or power factor that rests on one, or itself changes by over 10%, or whose best doping isn't settled.", "The undoped crystal's own electrons and holes change the coefficient by 10 μV/K or more up to 10¹⁸ per cm³ at 600 K and up to 10¹⁹ at 900 K, and the second set's often at heavier doping and lower temperature too. Those values hang on the gap, and on giving electrons and holes the same relaxation time.", "A Seebeck coefficient is also null where the Fermi level would lie over 0.5 eV beyond the gap, which wasn't calculated.", "The remaining notes are on the crystal's structure and ground state.", "In r²SCAN, a gap as narrow as this crystal's is often half the real one, or less."]}, "run_times": {"this_property": ["r²SCAN+SOC single point with band energies, 7 runs (10 atoms, 128 k-points): from 8 s (bands at 5 k-points) to 16 s (bands at 70 k-points) on 16 vCPUs (AMD EPYC), summing to 79 s.", "Gaussian-process model of a hybrid's correction to the bands, 3 runs: 1 s each on 4 vCPUs (Intel Xeon), summing to 3 s.", "HSE06+SOC single point with band energies, 3 runs (10 atoms, 25 k-points, light settings): from 99 s (bands at 12 k-points) to 4.9 min (bands at 9 k-points) on 16 vCPUs, summing to 11 min.", "r²SCAN+SOC single point with band energies, 2 runs (10 atoms, 128 k-points): 30 s (bands at 89 k-points) and 31 s (bands at 90 k-points) on 16 vCPUs (Intel Xeon).", "BoltzTraP2, band interpolation and Boltzmann transport, 3 runs (10 atoms, 8 bands): from 32 s to 47 s (both of those: 279 irreducible k-points) on 4 vCPUs (AMD EPYC), summing to 2.0 min.", "Together these used 3.6 vCPU-hours."]}}